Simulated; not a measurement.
{"property": "nucleation of a metal on a surface: a small cluster, flat against heaped", "metal": "In", "atoms": 2, "substrate": "bare TiN(111), ending in Ti", "series": ["In clusters on bare TiN(111), ending in Ti, by the number of atoms", "Clusters of 2 atoms on bare TiN(111), ending in Ti, by the metal", "Clusters of 2 In atoms, by the substrate"], "slab": "The slab was cut from the bulk crystal, with 7 atomic layers, of which 4 are Ti. The lowest 3 are held at the bulk's places. A held layer of O covers its back. Its cell has 96 atoms. This slab's lowest state is magnetic in r²SCAN+rVV10, and more weakly so in RPBE, which wasn't checked against a measurement.", "method": "Plane-wave PAW DFT, with a dipole correction, a 3×3 k-mesh and 0.15 eV of Gaussian smearing, from which the energies are extrapolated to none. PBEsol (cutoff 510 eV) chose the structures. r²SCAN+rVV10 (570 eV) and RPBE (510 eV) relaxed those again wherever they give a value, with no wider search. All are on r²SCAN+rVV10's lattice. In the DFT code each final energy had a search for lower electronic states with collinear spins, which doesn't try every magnetic order. There is no spin–orbit, zero-point or thermal term, and no vibrations were calculated. The free atom is in each method's lowest state, which needn't be the real atom's.", "search": "The learned potentials PET-MAD-S v1.6.0 and PET-OMat-S v1.0.0 (with D3) and a third one relaxed 350 random, grown and altered starts, and any that split or came within 4.3 Å of its periodic image was dropped. PBEsol at 450 eV on a 2×2 k-mesh shifted off Γ began to relax 10 of their low structures, and went on with 6, of which 3 had the full settings. A potential also chose some of the relaxations' steps, but every structure here ends on DFT's own forces (at most 0.06 eV/Å, or 0.08 in the other relaxed methods).", "definitions": "A cluster is heaped if an atom sits on top of others, or stands over 1.2 Å above one and clearly further from the slab, so an upright one counts. Any other is called flat, and can be tilted, puckered or even three-dimensional. Either may be a saddle. One under which a bond of the slab has parted counts apart, as reacted. Reactions, alloying and defects weren't searched for. But for their difference, the energies are of the lower of flat and heaped, and a positive binding is a gain.", "known_errors": "This method missed our own marks against measurements. In r²SCAN+rVV10, dimers' binding on metals had a median error of 47% (0.09 eV; always guessing the measured median gives 34%), too strong in 6 of 14, with the right sign in 10 of 11 changes over 0.1 eV. Lone atoms' binding, nearly all on metals, had a median error of 26% (0.53 eV; always guessing the measured median gives 15%), too strong in 21 of 26, with the right sign in 48 of 62 changes over 0.1 eV. Whether the flat cluster of six is the lower gave the observed wetting in 50 of 59 pairs, and wrongly said 'wets' in 9 and 'does not wet' in 0, while guessing that metals alone are wetted gets 50. No nitride, silica or passivated face was among these. A search of twice the effort from another seed, on 25 random pairs of this sort, ended over 0.1 eV lower for 8 of 129 structures and as much higher for 1 (by at most 1.2 eV, or 11% of that one's binding against free atoms). It found 6 forms that the first hadn't, and missed 3. With a denser mesh (and a metal one layer thicker) or a wider sheet, the binding per atom of 12 clusters of four against free atoms moved by at most 0.09 eV (2%). Heaped less flat moved by at most 0.11 eV (10% of its mean size), but for one case whose new search missed the lowest heap, by 2.0 eV.", "doubts": ["Some of these results are doubtful; see the notes after them."], "energies_eV": {"binding per atom, against lone adatoms": {"PBEsol": 0.15, "r²SCAN+rVV10": 0.1, "RPBE": 0.09}, "binding of the last atom, against a lone adatom": {"PBEsol": 0.3, "r²SCAN+rVV10": 0.2, "RPBE": 0.17}, "binding per atom, against free atoms": {"PBEsol": 3.42, "r²SCAN+rVV10": 3.37, "RPBE": 2.64}}, "agreement_on_the_sign": {"binding per atom, against lone adatoms": "all 3 methods agree"}, "forms_not_found": {"heaped": "Of the heaped structures that PBEsol followed, 3 became flat."}, "structures_in_PBEsol": {"surface_cell_ang": [[10.35, 0.0], [-5.17, 8.96]], "flat": {"shape": "a line", "raised_atoms": 0, "distances_between_neighbours_ang": [2.98], "each_atom's_nearest_in_the_slab_ang": ["Ti 2.83, Ti 2.85, Ti 2.97", "Ti 2.83, Ti 2.85, Ti 2.96"], "heights_over_the_clean_slab's_highest_atom_but_H_ang": [2.29, 2.29], "largest_move_of_a_slab_atom_but_H_ang": 0.04, "bader_charge_e": -0.86, "atoms'_Hirshfeld_moments_muB": [0.0, 0.0], "moment_of_the_cell_muB": 4.0, "work_function_eV": 4.46, "binding_within_the_cluster_lifted_off_and_frozen_eV": 1.51, "binding_of_that_frozen_cluster_to_the_slab_eV": 5.34, "distance_to_its_periodic_image_ang": 7.9, "atoms_from_its_middle_ang": ["In 1.29 0.75 0.00", "In -1.29 -0.75 0.00"], "nearest_slab_atoms_ang": ["Ti 2.23 2.09 -2.31", "Ti -2.93 -0.89 -2.31", "Ti -0.35 0.61 -2.33", "Ti -0.34 -2.37 -2.29", "Ti 2.22 -0.89 -2.29"]}}, "lone_adatom": {"binding_against_the_free_atom_eV": {"PBEsol": 3.28, "r²SCAN+rVV10": 3.27, "RPBE": 2.55}, "in_PBEsol": {"each_atom's_nearest_in_the_slab_ang": ["Ti 2.82, Ti 2.83, Ti 2.83"], "heights_over_the_clean_slab's_highest_atom_but_H_ang": [2.22], "largest_move_of_a_slab_atom_but_H_ang": 0.03, "bader_charge_e": -0.44, "atoms'_Hirshfeld_moments_muB": [0.0], "moment_of_the_cell_muB": 5.5, "work_function_eV": 4.44}}, "free_atom's_unpaired_electrons": {"PBEsol": 1.0, "r²SCAN+rVV10": 1.0, "RPBE": 1.0}, "clean_slab_in_PBEsol": {"work_function_eV": 4.6}, "notes_on_the_results": {"doubts": ["The program questioned the state or energy of the lone adatom in RPBE (unconfirmed_state) and the flat cluster in r²SCAN+rVV10 (unconfirmed_state).", "The clean slab is magnetic in PBEsol, r²SCAN+rVV10 and RPBE, which may be an artefact, and the energies there include whatever of that magnetism the metal quenches."]}, "run_times": ["relaxations with a learned potential, and not DFT, 5 runs (97 to 98 atoms): 1 to 13 s each on one shared H100.", "search for a cluster's structures on the learned potential PET-MAD-S v1.6.0, 2 runs (97 to 98 atoms): 142 to 266 s each on 8 vCPUs (Intel Xeon).", "search for a cluster's structures on the learned potential PET-OMat-S v1.0.0, 2 runs (97 to 98 atoms): 136 to 352 s each on 8 vCPUs (Intel Xeon).", "PBEsol points of a first look at a cluster, in the DFT code, 6 runs (97 to 98 atoms): 95 to 271 s each on 16 vCPUs (AMD EPYC, Intel Xeon).", "PBEsol points of a first look at a cluster (first steps chosen on PET-MAD-S v1.6.0, corrected to them), in the DFT code, 6 runs (97 to 98 atoms): 96 to 208 s each on 16 vCPUs (AMD EPYC, Intel Xeon).", "PBEsol points of a first look at a cluster (first steps chosen on PET-OMat-S v1.0.0, corrected to them), in the DFT code, 6 runs (97 to 98 atoms): 112 to 569 s each on 16 vCPUs (AMD EPYC, AMD EPYC 9755, Intel Xeon).", "PBEsol points that relax a cluster, in the DFT code, 3 runs (98 atoms): 97 to 173 s each on 16 vCPUs (AMD EPYC 9755, Intel Xeon).", "PBEsol points that relax a cluster (first steps chosen on PET-OMat-S v1.0.0, corrected to them), in the DFT code (98 atoms): 518 s on 16 vCPUs (AMD EPYC).", "PBEsol points that relax a cluster, with the search for lower states (first steps chosen on PET-OMat-S v1.0.0, corrected to them), in the DFT code, 3 runs (97 to 98 atoms): 1,147 to 1,861 s each on 32 vCPUs (AMD EPYC 9755, Intel Xeon).", "PBEsol points that relax a cluster, with the search for lower states, in the DFT code, 2 runs (98 atoms): 1,490 to 1,710 s each on 32 vCPUs (Intel Xeon).", "r²SCAN+rVV10 points that relax a cluster, with the search for lower states (first steps chosen on PET-OMat-S v1.0.0, corrected to them), in the DFT code, 2 runs (97 to 98 atoms): 1,202 to 2,089 s each on 32 vCPUs (AMD EPYC 9755, Intel Xeon).", "RPBE points that relax a cluster, with the search for lower states (first steps chosen on PET-OMat-S v1.0.0, corrected to them), in the DFT code, 2 runs (97 to 98 atoms): 950 to 989 s each on 32 vCPUs (AMD EPYC 9755).", "PBEsol single points of a cluster lifted off its slab, with the search for lower states, in the DFT code (2 atoms): 72 s on 8 vCPUs (AMD EPYC 9755).", "r²SCAN+rVV10 relaxation of a clean slab (96 atoms): 1,530 s on 16 vCPUs (AMD EPYC).", "PBEsol relaxation of a clean slab, 2 runs (96 atoms): 63 to 603 s each on 16 vCPUs (AMD EPYC).", "test of whether clusters break a slab's bonds, on the learned potential PET-MAD-S v1.6.0 (100 atoms): 142 s on 4 vCPUs (AMD EPYC).", "test of whether clusters break a slab's bonds, on the learned potential PET-OMat-S v1.0.0 (100 atoms): 310 s on 4 vCPUs (AMD EPYC).", "drawing of a cluster's random starts, 8 runs (97 to 100 atoms): 1 to 5 s each on 4 vCPUs (AMD EPYC, Intel Xeon).", "PBEsol points that relax a cluster (first steps chosen on PET-MAD-S v1.6.0, corrected to them), in the DFT code, 2 runs (97 atoms): 98 to 267 s each on 16 vCPUs (Intel Xeon).", "PBEsol points that relax a cluster, with the search for lower states (first steps chosen on PET-MAD-S v1.6.0, corrected to them), in the DFT code (97 atoms): 1,350 s on 32 vCPUs (Intel Xeon).", "RPBE relaxation of a clean slab, 2 runs (96 atoms): 60 to 536 s each on 16 vCPUs (AMD EPYC).", "PBEsol single point of a clean slab, with the search for lower states, in the DFT code (96 atoms): 667 s on 16 vCPUs (AMD EPYC).", "PBEsol states of a free atom in the DFT code (1 atoms): 118 s on 8 vCPUs (AMD EPYC).", "r²SCAN+rVV10 single point of a clean slab, with the search for lower states, in the DFT code (96 atoms): 1,490 s on 16 vCPUs (AMD EPYC).", "r²SCAN+rVV10 states of a free atom in the DFT code (1 atoms): 224 s on 8 vCPUs (AMD EPYC).", "RPBE single point of a clean slab, with the search for lower states, in the DFT code (96 atoms): 552 s on 16 vCPUs (AMD EPYC).", "RPBE states of a free atom in the DFT code (1 atoms): 85 s on 8 vCPUs (Intel Xeon)."]}